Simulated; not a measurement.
{"material": "P6₃mc GaN(11-20) on Pna2₁ CdP₂(100)", "family": "junctions of semiconductors and insulators", "design": {"substrate": "CdP2", "film": "GaN", "fit": 1}, "method": "One abrupt interface between two stoichiometric slabs in vacuum, at 0 K, with the film strained to the substrate. Indices are on the axes of each space group's standard setting. Each crystal was relaxed beforehand in r²SCAN+rVV10 in VASP. The learned potential PET-MAD ranked its faces and endings, and with D3 chose the arrangement, and but for magnetic metals and some other magnets set the film's thinning and inner displacements and each slab's far face, which DFT holds as they are. r²SCAN+rVV10 in our DFT code (PAW, 480 eV, dipole correction) relaxed up to 6 Å on each side of the interface, and the same atoms of each slab alone, for up to three pairs of endings. The values are those of the pair with the highest work of separation less the cost of its two cuts, which is the potential's less what the bare slabs gain in DFT. Band edges are those of the unstrained bulk crystals in HSE06, plus any spin–orbit shift from r²SCAN in VASP, lined up by the atoms' potentials in each slab's middle, and followed to the interface along any field there.", "check_against_measurements": {"summary": "The valence offsets were compared with published measurements on 103 pairs, whatever face was measured, and the conduction offsets on 40, many of them derived from measured gaps. They were 0.91 and 0.93 eV off (root mean square). Half of the valence offsets were within 0.38 eV, but 19 missed by over 1 eV, and the worst by 3.9 eV. Sorted afterwards, those with a face that is said to be made neutral by a partly filled plane, or with a warning of a field, did no better than predicting no change, and those with a gap of over 6 eV were about 1.2 eV off. The work and the dipole are unchecked. About a fifth of the library was added after this comparison: most of its magnets, ordered alloys and semimetals, every crystal of over 24 atoms, and those with Pr, Nd or a noble gas.", "properties": {"valence offset": {"bar": "missed, with a mean error in a change of 0.92 eV, against a bar of 0.35 and 1.76 for predicting no change", "least_change_taken_as_resolved": "0.95 eV"}, "conduction offset": {"bar": "missed, with a mean error in a change of 0.70 eV, against a bar of 0.35 and 1.42 for predicting no change", "least_change_taken_as_resolved": "0.95 eV"}}}, "warnings": ["Nothing tests how far the two crystals would react in time, or whether this interface could be grown. Other faces, endings or oxygen contents can give very different values."], "substrate": {"formula": "CdP2", "space_group": "Pna2_1", "lattice_lengths_A": [9.919, 5.402, 5.17], "face": "(100)", "cells_in_the_ending": 1, "outer_planes_before_relaxing": "Cd, P at 0.3 Å, P₂ at 1.5 Å, P at 2.7 Å", "on_the_relaxed_bare_face": "each element's outermost atom lies at a depth of 0.0 Å for P and 0.3 Å for Cd", "hse06_gap_eV": 2.12, "r2scan_rvv10_gap_without_spin_orbit_coupling_eV": 1.6, "spin_orbit_coupling_included": true, "bare_ionisation_energy_eV": 5.06, "bare_electron_affinity_eV": 2.94}, "film": {"formula": "GaN", "space_group": "P6_3mc", "lattice_lengths_A": [3.182, 3.182, 5.183], "face": "(11-20)", "cells_in_the_ending": 1, "outer_planes_before_relaxing": "Ga₂N₂, Ga₂N₂ at 1.6 Å", "on_the_relaxed_bare_face": "each element's outermost atom lies at a depth of 0.0 Å for N and 0.2 Å for Ga", "note": "The lattice lengths are the unstrained crystal's, and the bare levels the strained film's.", "hse06_gap_eV": 3.2, "r2scan_rvv10_gap_without_spin_orbit_coupling_eV": 2.32, "spin_orbit_coupling_included": true, "bare_ionisation_energy_eV": 6.6, "bare_electron_affinity_eV": 3.4}, "fit": "1 cell of GaN(11-20) on 1 of CdP₂(100), with [0001] along [001], in 27.9 Å² and 72 atoms; the film is strained by −0.2% and −2.0% in the plane and +0.9% along its normal", "values": {"valence_offset_eV": -1.03, "conduction_offset_eV": 0.05, "work_of_separation_J_per_m2": 0.98, "shortest_distance_across_A": 2.35, "interface_dipole_eV": 0.5, "alignment": "between types I and II, as the two conduction edges are nearly level"}, "standard_errors": {}, "definitions": {"valence_offset_eV": "The film's valence edge less the substrate's.", "conduction_offset_eV": "The film's conduction edge less the substrate's.", "work_of_separation_J_per_m2": "The energy to part the interface into two relaxed slabs, with the film still strained.", "shortest_distance_across_A": "The shortest distance between an atom of the substrate and one of the film.", "interface_dipole_eV": "How far joining raises the film's levels against the substrate's, from where a common vacuum level puts them."}, "search": ["the learned potential PET-MAD, with D3's dispersion, relaxed 32 placings, and has a work of separation of 1.01 J/m² for this one", "CdP₂ ends, before relaxing and in one cell of its face, in Cd, P at 0.3 Å, P₂ at 1.5 Å, P at 2.7 Å", "GaN ends, before relaxing and in one cell of its face, in Ga₂N₂, Ga₂N₂ at 1.6 Å"], "other_endings": [], "bonding": "shortest distance across 2.35 Å (N–Cd, the film's atom first); contacts within 1.17 times their covalent radii and 0.7 Å of both atoms' shortest: N–Cd 3.6 per nm² at 2.35 Å, Ga–P 3.6 per nm² at 2.46 Å, Ga–Cd 3.6 per nm² at 3.02 Å", "structure": {"cell_A": [[5.17, 0.0, 0.0], [0.0, 5.402, 0.0], [0.0, 0.0, 50.4]], "symbols": "Cd P P P P Cd Cd P P P P Cd Cd P P P P Cd Cd P P P P Cd Ga Ga N N Ga Ga N N Ga Ga N N Ga Ga N N Ga Ga N N Ga Ga N N Ga Ga N N Ga Ga N N Ga Ga N N Ga Ga N N Ga Ga N N Ga Ga N N", "substrate_atoms": 24, "positions_from_the_learned_potential_A": [[2.79, 0.64, 6.92], [4.52, 2.5, 6.64], [3.41, 3.84, 7.93], [0.71, 1.5, 8.08], [1.79, 3.02, 9.19], [0.01, 4.85, 9.53], [2.59, 2.16, 11.42], [4.38, 0.32, 11.75], [3.36, 4.18, 12.88], [0.77, 1.23, 13.0], [1.79, 5.08, 14.13], [0.0, 3.24, 14.46], [2.59, 0.54, 16.38], [4.38, 2.38, 16.71], [3.36, 3.93, 17.84], [0.77, 1.48, 17.96], [1.79, 3.02, 19.09], [0.0, 4.86, 19.42], [2.62, 2.2, 21.34], [4.29, 0.25, 21.64], [3.39, 4.15, 22.93], [0.75, 1.18, 22.74], [1.75, 5.2, 24.0], [0.3, 3.19, 24.26], [0.78, 3.48, 43.54], [3.37, 4.92, 43.53], [4.15, 3.26, 43.76], [1.56, 5.14, 43.76], [0.91, 0.61, 42.18], [3.49, 2.39, 42.18], [4.14, 0.58, 42.14], [1.55, 2.42, 42.15], [0.9, 3.3, 40.52], [3.49, 5.1, 40.52], [4.13, 3.28, 40.55], [1.54, 5.13, 40.55], [0.91, 0.6, 38.94], [3.49, 2.41, 38.94], [4.13, 0.59, 38.94], [1.55, 2.42, 38.94], [0.91, 3.3, 37.33], [3.49, 5.11, 37.33], [4.13, 3.29, 37.33], [1.55, 5.12, 37.33], [0.91, 0.6, 35.73], [3.49, 2.41, 35.73], [4.13, 0.59, 35.73], [1.55, 2.42, 35.73], [0.91, 3.3, 34.12], [3.49, 5.11, 34.12], [4.13, 3.29, 34.12], [1.55, 5.12, 34.12], [0.91, 0.6, 32.52], [3.49, 2.41, 32.52], [4.13, 0.59, 32.52], [1.55, 2.42, 32.52], [0.91, 3.3, 30.92], [3.49, 5.11, 30.92], [4.14, 3.29, 30.92], [1.55, 5.12, 30.92], [0.9, 0.6, 29.32], [3.49, 2.4, 29.34], [4.13, 0.58, 29.32], [1.54, 2.42, 29.31], [0.89, 3.31, 27.72], [3.5, 5.1, 27.69], [4.12, 3.29, 27.7], [1.56, 5.11, 27.72], [0.88, 0.64, 26.19], [3.35, 2.23, 26.31], [4.18, 0.58, 26.12], [1.51, 2.44, 26.11]], "relaxed_positions_A": [[2.79, 0.64, 6.92], [4.52, 2.5, 6.64], [3.41, 3.84, 7.93], [0.71, 1.5, 8.08], [1.79, 3.02, 9.19], [0.01, 4.85, 9.53], [2.59, 2.16, 11.42], [4.38, 0.32, 11.75], [3.36, 4.18, 12.88], [0.77, 1.23, 13.0], [1.79, 5.08, 14.13], [0.0, 3.24, 14.46], [2.59, 0.54, 16.38], [4.38, 2.38, 16.71], [3.36, 3.93, 17.84], [0.77, 1.48, 17.96], [1.79, 3.02, 19.09], [0.0, 4.86, 19.42], [2.6, 2.17, 21.34], [4.27, 0.2, 21.66], [3.33, 4.13, 22.96], [0.71, 1.19, 22.76], [1.73, 5.22, 24.03], [0.25, 3.2, 24.29], [0.78, 3.5, 43.56], [3.36, 4.95, 43.56], [4.15, 3.28, 43.79], [1.56, 5.17, 43.79], [0.91, 0.64, 42.21], [3.49, 2.41, 42.21], [4.14, 0.61, 42.17], [1.55, 2.44, 42.17], [0.9, 3.33, 40.55], [3.48, 5.12, 40.54], [4.13, 3.3, 40.57], [1.54, 5.15, 40.57], [0.91, 0.62, 38.96], [3.49, 2.43, 38.96], [4.13, 0.61, 38.96], [1.55, 2.44, 38.96], [0.91, 3.32, 37.36], [3.49, 5.13, 37.36], [4.13, 3.31, 37.36], [1.55, 5.14, 37.36], [0.91, 0.62, 35.75], [3.49, 2.43, 35.75], [4.13, 0.61, 35.75], [1.55, 2.44, 35.75], [0.91, 3.32, 34.15], [3.49, 5.13, 34.15], [4.13, 3.31, 34.15], [1.55, 5.14, 34.15], [0.91, 0.62, 32.54], [3.49, 2.43, 32.54], [4.13, 0.61, 32.54], [1.55, 2.44, 32.54], [0.91, 3.32, 30.94], [3.49, 5.13, 30.94], [4.13, 3.31, 30.94], [1.55, 5.14, 30.94], [0.9, 0.62, 29.34], [3.49, 2.42, 29.35], [4.13, 0.61, 29.34], [1.55, 2.44, 29.34], [0.9, 3.33, 27.73], [3.51, 5.13, 27.7], [4.13, 3.32, 27.73], [1.56, 5.14, 27.74], [0.89, 0.66, 26.18], [3.37, 2.27, 26.3], [4.19, 0.62, 26.15], [1.52, 2.47, 26.13]], "largest_force_eV_per_A": 0.05}, "run_times": ["structure search with the learned potential PET-MAD and D3 (72 atoms): 192 s on 16 vCPUs (AMD EPYC).", "r²SCAN+rVV10 potentials and edges of a bulk crystal in our DFT code, 2 runs (4 to 12 atoms): 6 to 7 s each on 16 vCPUs (AMD EPYC, Intel Xeon).", "HSE06 band edges of a bulk crystal in our DFT code, 2 runs (4 to 12 atoms): 9 to 13 s each on 16 vCPUs (AMD EPYC, Intel Xeon).", "r²SCAN+rVV10 relaxation of a slab in our DFT code, 3 runs (24 to 72 atoms): 33 to 125 s each on 16 vCPUs (AMD EPYC, Intel Xeon).", "r²SCAN+rVV10 single point of a slab in our DFT code, 3 runs (24 to 72 atoms): 14 to 53 s each on 16 vCPUs (AMD EPYC, Intel Xeon)."]}